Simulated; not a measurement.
{"formula": "Ce4TiO4Te4", "space_group": "C2/m", "property": "a calculation that gave no result", "of": {"calculation": "the spins' linear response", "settings": {"transition": "Curie", "functional": "r2SCAN"}}, "method": {"name": "the spins' linear response, for the crystal as relaxed in r²SCAN", "program": "dft"}, "notes": ["The remaining notes are on the crystal's structure and ground state.", "r²SCAN leaves the 4f electron of trivalent Ce at the Fermi level, which can make an insulator a metal. A partly filled 4f shell has several states in r²SCAN, and a calculation can end in one that is up to 0.1 eV per atom above the lowest.", "r²SCAN can give a metal moments that are too large, or that the real one lacks, and can choose the wrong order."], "caution": "The crystal's structure or ground state is in some doubt; see the notes after the results.", "structure": {"cell": {"a": 17.178, "b": 4.014, "c": 10.077, "beta": 118.3}, "sites": [["Ce", "4i", 0.2181, 0, 0.3247], ["Ce", "4i", 0.4667, 0, 0.6694], ["Ti", "2a", 0, 0, 0], ["O", "4i", 0.054, 0, 0.2185], ["O", "4i", 0.3154, 0, 0.5894], ["Te", "4i", 0.1184, 0, 0.6374], ["Te", "4i", 0.3756, 0, 0.9859]], "relaxed_in": "r²SCAN", "starting_structure": "a guess, made by putting other elements into another crystal's structure, and relaxing or resizing it with learned potentials"}, "ground_state": {"method": "r²SCAN", "program": "dft", "energy_above_hull_meV_per_atom": 0, "magnetic_order": "ferromagnetic", "kind_of_order_is_decided_in_this_method": false}, "notes_on_the_results": {"notes": ["The calculation in r²SCAN gave no ordering temperature. The response couldn't be completed, as happens where a moment dies on the finer mesh or the state is unstable, so there are no values.", "The remaining notes are on the crystal's structure and ground state.", "The magnetic order is undecided, since the lowest states are too close to rank with confidence."]}, "run_times": {"this_calculation": ["r²SCAN single point (13 atoms, 60 k-points, spin-polarised, light settings): 56 s on 4 vCPUs (AMD EPYC).", "r²SCAN single point with exchange couplings, stopped by an error (13 atoms, 375 k-points, spin-polarised): 15 min on 32 vCPUs (AMD EPYC).", "Together these used 8.1 vCPU-hours."]}}